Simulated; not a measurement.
{"formula": "NaBa2AlP3", "space_group": "C2/m", "property": "orbital make-up of the electronic states", "method": {"name": "r²SCAN+rVV10, with Löwdin's projections of the states", "program": "our DFT code", "known_error": "In our tests on 61 crystals, our DFT code and VASP agreed within 0.05 eV on a centre and 1 point on a share nine times in ten, but another choice of orbitals often changes a share by 10 to 60% of itself, and typically moves a centre by 0.1 eV, or by 0.3 for an early metal's d and 0.7 for a metal's p."}, "notes": ["Our DFT code projects the states on free atoms' orbitals, made orthogonal by Löwdin's method, and our own script averages over energy, so counts and shares are approximate.", "A shell's centre is the mean energy of the middle 80% of its filled states, over all its element's atoms, and its marks are the means around their 10% and 90% points. Its count includes its share of the bonds, so a formally empty shell has one too.", "Energies are from the valence-band top, and states are counted down to −17 eV. A shell may have gaps between its marks, so its centre is a mean and needn't be a level. Weight in a distant band can pull a mark far out, and the centre too.", "The shares of the highest filled and the lowest empty state are means over any states that are degenerate with them. Those within 0.3 eV can differ, since a flatter band nearby can outweigh that state.", "The rest of the states lies in shells that aren't named, such as most elements' outer s, or in no orbital, as between the atoms. Most metals' empty p shells aren't projected on, so their neighbours' counts and shares take in part of that weight.", "The empty d shell of Ba is projected on for the shares, and not for the counts.", "The d shell of Ba is wide enough to take in part of the neighbours' states, so its weight in the filled states can be too high.", "These states are calculated without spin–orbit coupling, which would split Ba 5p."], "caution": "The crystal's structure or ground state is in some doubt; see the notes after the results.", "values": {"filled_shells": {"Ba 5p": {"electrons_per_atom": 6.0, "centre_eV": -13.4, "lower_mark_eV": -13.9, "upper_mark_eV": -12.3}, "Al 3p": {"electrons_per_atom": 1.9, "centre_eV": null, "lower_mark_eV": null, "upper_mark_eV": -2.0}, "P 3p": {"electrons_per_atom": 4.5, "centre_eV": -2.22, "lower_mark_eV": -4.9, "upper_mark_eV": -0.8}}, "shares_within_0.3_eV_of_the_valence_band_top_percent": {"P 3p": 77, "Ba 5d": 18, "the rest": 5}, "shares_within_0.3_eV_of_the_conduction_band_bottom_percent": {"Ba 5d": 59, "P 3p": 21, "Al 3p": 3, "the rest": 17}, "shares_of_the_highest_filled_state_percent": {"P 3p": 83, "Ba 5d": 13, "the rest": 4}, "shares_of_the_lowest_empty_state_percent": {"Ba 5d": 62, "P 3p": 19, "Al 3p": 3, "the rest": 16}}, "structure": {"cell": {"a": 13.816, "b": 9.311, "c": 12.074, "beta": 107.51}, "sites": [["Na", "4g", 0, 0.2007, 0], ["Na", "4i", 0.1461, 0, 0.2245], ["Ba", "4e", 0.25, 0.25, 0], ["Ba", "4f", 0.25, 0.25, 0.5], ["Ba", "8j", 0.0289, 0.2763, 0.6865], ["Al", "4i", 0.1962, 0, 0.7382], ["Al", "4i", 0.4075, 0, 0.8838], ["P", "4i", 0.085, 0, 0.5191], ["P", "4i", 0.0872, 0, 0.8621], ["P", "4i", 0.4162, 0, 0.0886], ["P", "4i", 0.416, 0, 0.4864], ["P", "8j", 0.1855, 0.302, 0.2267]], "relaxed_in": "r²SCAN+rVV10", "starting_structure": "a guess, made by putting other elements into another crystal's structure, and relaxing or resizing it with learned potentials"}, "ground_state": {"method": "r²SCAN+rVV10", "program": "our DFT code", "energy_above_hull_meV_per_atom": 0, "magnetic_order": "none"}, "notes_on_the_results": {"notes": ["Part of Al 3p lies far down, among the s bands, which pull its lower mark down to −11.3 eV, and can pull its centre too, which comes out at −5.45 eV, so neither is given as a value.", "The highest energy at which Ba 5p holds most of the states is −12.96 eV, and the next band begins 1.05 eV above that.", "The remaining notes are on the crystal's structure and ground state.", "In r²SCAN+rVV10, a gap as narrow as this crystal's is often half the real one, or less."]}, "run_times": {"this_property": ["Our DFT code, r²SCAN+rVV10 single point with density of states, 2 runs (28 atoms, 48 k-points, 320-point k-mesh for the density of states): 56 s to 2.0 min each on 16 vCPUs.", "Of these, the runs added for the analysis of the shells (methods run: r²SCAN+rVV10) used 32 vCPU-minutes.", "Of these, the runs added for the analysis of the band edges (methods run: r²SCAN+rVV10) used 15 vCPU-minutes.", "A calculation may also rest on runs that weren't added for it."]}}